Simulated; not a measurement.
{"series": "Ordered monolayers: R = dodecyl; bare tetragonal W₂N(001), of the β-Mo₂N type, with an N-rich top layer; 5.46 molecules per nm²", "what_changes": "the head", "about": "These values are gathered from the members' own records, and the series may have further members that aren't given here. A pair of members is compared in the methods that have both. The methods disagree on it if two put it in opposite orders, each by more than any stated margin, and it's otherwise too close to tell if one is within that margin. Signs are counted likewise. A percentage is null where the mean size is within the margin. Agreement between methods doesn't show that they're right.", "quantities": [{"quantity": "the energy of the equation, per molecule, in eV", "methods_and_checks": ["Plane-wave PAW DFT in VASP 6.6.1, at 0 K with no vibrations. rev-vdW-DF2 relaxed the structures, and r²SCAN+rVV10, optB88-vdW and BEEF-vdW are single points on those. These calculations missed our marks against measured monolayers, as their changes of work function are off by 69 to 87%, mostly too negative, and their energies are unchecked. A second, harder search of 55 random layers found a packing over 0.1 eV lower for 3 of them, by up to 0.3 eV (16%). It moved their changes of work function, which depend strongly on the packing, by about 0.14 eV (12%) on average, and by up to 1.6 eV."], "members": [{"member": "R–NH₂ → RNH₂*", "rev-vdW-DF2": -2.09, "r²SCAN+rVV10": -2.27, "optB88-vdW": -2.5, "BEEF-vdW": -1.39}, {"member": "R–SH → RS* + ½ H₂", "rev-vdW-DF2": -2.77, "r²SCAN+rVV10": -2.92, "optB88-vdW": -3.18, "BEEF-vdW": -2.13}], "agreement": {"margin": 0.1, "all methods": {"on_each_member's_sign": {"agree": 2, "disagree": 0}, "on_each_pair's_order": {"agree": 1, "disagree": 0}}, "r²SCAN+rVV10 against rev-vdW-DF2": {"on_each_member's_sign": {"agree": 2, "disagree": 0}, "on_each_pair's_order": {"agree": 1, "disagree": 0}, "mean_difference": -0.165, "mean_absolute_difference_as_percent_of_the_mean_size": 6.8, "mean_absolute_difference_in_changes_between_members_as_percent_of_their_mean_size": 4.4}, "optB88-vdW against rev-vdW-DF2": {"on_each_member's_sign": {"agree": 2, "disagree": 0}, "on_each_pair's_order": {"agree": 1, "disagree": 0}, "mean_difference": -0.41, "mean_absolute_difference_as_percent_of_the_mean_size": 16.9, "mean_absolute_difference_in_changes_between_members_as_percent_of_their_mean_size": 0.0}, "BEEF-vdW against rev-vdW-DF2": {"on_each_member's_sign": {"agree": 2, "disagree": 0}, "on_each_pair's_order": {"agree": 1, "disagree": 0}, "mean_difference": 0.67, "mean_absolute_difference_as_percent_of_the_mean_size": 27.6, "mean_absolute_difference_in_changes_between_members_as_percent_of_their_mean_size": 8.8}}}, {"quantity": "the change of work function, in eV"}]}